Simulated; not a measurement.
{"film": "amorphous In–Hf oxide (In:Hf = 5:1)", "defect": "an oxygen vacancy", "series": "Oxygen vacancies in amorphous In–Hf oxide (In:Hf = 5:1), from site to site", "method": "Plane-wave PAW DFT in our DFT code, at the one k-point (¼, ¼, ¼) and at the film's own fixed lattice. r²SCAN found the structures, with the middle of a smooth cutoff at 330 eV in the searches and then at 540 eV. HSE06, DD-PBE0 and HISS are single points at those structures, at 510 eV. DD-PBE0 has 1/ε∞ = 0.243 of exact exchange, by the film's calculated ε∞, and HISS is a double range-separated hybrid. An even number of electrons was relaxed without spin, and then tested for a lower magnetic state in r²SCAN, but in the hybrids only at saddles with a narrow gap. \"HSE06, relaxed\" is no single point, but has each structure converged again in HSE06. At each charge DFT relaxed starting structures about the site, and for a full shell that stayed there a learned potential proposed more. The lowest form at the site was taken, which needn't be the lowest in the cell. Where hops were searched, it then settled, step by step, into any lower minimum that it reaches with its electrons kept, either over less than 0.2 eV or, if that minimum is no hop away, by a way no higher than its lowest hop. Values are for the settled form unless they say otherwise. A vacancy lies at that O site of the perfect film which is left over when all O are matched to those by the least movement, so it can move while trapped electrons stay on some of the same metals. An ionised one often settles at another site, and its main level then includes that move. Annealing, which wasn't done, would let an ionised one find lower sites and the glass close up further about it, and so raise its levels. Where no other start held two electrons, some moved metals or an O by 1 to 3 Å to make room for them, and how fast such a form arises is unknown. A hop moves an O or H by over 1.5 Å to another site, or changes what an H is bonded to. It keeps any trapped electrons at every minimum and saddle on its way, and in r²SCAN has a barrier back of at least 0.15 eV. Its barrier is r²SCAN's highest saddle over the start, with no zero-point energy or correction for images. Where it has several, those within 0.1 eV of that one were tested too, and some lower ones, as where its prefactor is large. Its rate adds the waiting time over any of them that lengthens the wait by a quarter or more in some method. An untested one may still be the slowest. A rate is along that one way, and counts no time in any minimum but the start. A hop's end may fall further. A single hop may be undone, so these aren't the activation energies of diffusion. Climbing-image nudged elastic bands (NEBs) ran towards the likeliest neighbouring minima. A saddle was sought at each hump, and any that converged was relaxed down both sides, until saddles, or NEBs with no hump, joined the two ends, or a few rounds had run. The lowest hops found are given, with each sort of end in turn. Rates are from harmonic transition-state theory with quantum modes and no thermal expansion, times Skodje and Truhlar's tunnelling factor for a parabolic barrier. A prefactor is one saddle's rate divided by exp(−barrier/kT), so it includes the zero-point energy, which the barrier leaves out. Every method's rate has r²SCAN's prefactor, in which any other mode within 15 cm⁻¹ of zero counts as 15. The modes are the whole cell's, at the lower cutoff. Structures and charges are r²SCAN's. A metal counts as bonded to O and to H within 2.65 and 2.45 Å for In and 2.75 and 2.45 Å for Hf. A bond to O is broken or made if it passes that by 0.15 Å on both sides. Coordinates are in Å from the O, the vacant site, the H or the middle of two H.", "film's_making": "The film is modelled by 6 cubic and periodic cells of 155 atoms, with no surface and no hydrogen of their own. They're fully oxidised (In at +3, Hf at +4), so no cation dopes them, and they have no carriers. A learned potential cooled each from a melt, at 30 K/ps from 1,900 to 700 K, at no pressure. Its cations began mixed at random, and cells so small can't show whether they would separate. 5 more of this film's cells were dropped for beginning to crystallise. r²SCAN relaxed the cells to zero pressure, though a cube keeps a shear stress, mostly of 1 to 2 GPa, and aged them: it put a vacancy (neutral, and +2) or a proton at each O, or a hydride beside each metal atom, relaxed, undid that and relaxed again, and kept forms that were over 0.04 eV lower with no O–O or metal–metal bond. A wider search can still find lower ones. A sputtered or ALD film isn't made so, and its structure may differ.", "known_errors": "A random sample of defects was repeated, across some tens of amorphous oxides of In or Sn with various other cations. At the same structures, 55 r²SCAN barriers differed in VASP by 0.04 eV (root mean square; 5% of their mean). Against the RPA at the same structures, 227 barriers differed by 14% of their mean in r²SCAN, 8% in HSE06, 7% in DD-PBE0 and 18% in HISS (root mean squares). On average r²SCAN's were 7% lower, and HISS's 7% higher. The following tests are of the same methods in amorphous In–Ga–Zn oxides, and not in this film. At 34 sites r²SCAN's search was repeated with twice the effort and another seed. Of their 50 lowest barriers, 37 stayed within 0.05 eV. The rest moved by a median of 24%, and three several-fold, mostly as the defect began in another form. At the full cutoff and with opposite finite differences, 12 hops' r²SCAN prefactors moved by 0.08 of a decade (root mean square; 20%), but the harmonic approximation itself wasn't tested. Converged again in cells eight times as large, in r²SCAN at the lower cutoff, 61 barriers moved by 0.10 eV (root mean square; 12% of their mean), and most where the defect rearranges the film widely. Nine more had saddles whose filled level lay over r²SCAN's conduction edge or within 0.3 eV of it, and at least four of those ionised. Even with their electrons kept at the defect, the nine fell by 25% on average (17% in HSE06 at those structures), and two by over 75%. ", "lab_check": "Nothing that this method gives for defects in this film has been checked against measurements. Against six measured amorphous oxides with Sn or Mg, HSE06's gaps were on average 31% too narrow, and HISS's and DD-PBE0's 12 and 15% off (root mean squares). What follows is of the same method in oxides of In, Ga and Zn alone. We found no measured barrier or rate that is known to be this defect's, so these values are unchecked. Models of films' anneals and transistors' drift that were built on like calculations have missed their tests against measurements.", "cell": {"atoms": "In50 Hf10 O95", "side_Å": 12.53, "film's_density_g/cm³": 7.47}, "site": "cell 6, site 75 (In2Hf), an O that was chosen at random, apart from its cell's others", "charges": [{"charge": "+2", "start": {"vacant_O_site_in_the_perfect_film,_which_isn't_the_chosen_one": {"its_metals_(and_how_many_O_each_has)": "Hf at 2.04 Å (6 O), In at 2.07 Å (5 O), In at 2.10 Å (6 O)", "Bader_charge_e": -1.29, "electron's_potential_energy_over_the_mean_at_O_eV": 0.29}}, "search": "13 relaxations at neighbouring places, 20 NEBs and 20 saddles", "hops": [{"hop": "the vacancy moves", "saddles_on_the_way": 2, "at_the_highest": "a rearrangement on the way", "film's_change": {"furthest_move": "O by 1.99 Å", "move_over_0.5_Å": "6 O", "bonds_broken": "5 In–O", "bonds_made": "4 In–O and 1 Hf–O"}, "saddle": {"its_unstable_mode_moves_most": "O", "moving_O's_metals": "Hf at 1.95 Å (5 O), In at 2.07 Å (6 O), In at 2.57 Å (6 O)", "atoms_within_3.5_Å_of_the_moving_O_xyz": "O 0.00 0.00 0.00; Hf -0.06 1.94 -0.16; In -0.91 -1.60 0.95; In 2.33 -0.04 1.08; O 1.61 2.02 0.81; O 0.35 1.81 -2.12; O -1.55 1.98 1.41; O 0.62 -1.54 2.38; O 0.54 -2.99 -0.68; O -2.51 -2.20 -0.25; O 3.12 -1.20 -0.41; O 1.23 -0.92 -3.08", "imaginary_wavenumber_cm⁻¹": 93}, "end": {"metals_about_the_emptied_site": "In2Hf"}, "end_over_the_start_eV": {"r²SCAN": -0.45, "HSE06": -0.4, "DD-PBE0": -0.41, "HISS": -0.38, "HSE06, relaxed": -0.4}, "barrier_eV": {"r²SCAN": 0.37, "HSE06": 0.38, "DD-PBE0": 0.38, "HISS": 0.39, "HSE06, relaxed": 0.36}, "barrier's_range_across_methods": {"eV": 0.03, "percent_of_their_mean": 8}, "zero-point_change_eV": -0.01, "other_saddles_that_slow_it": [{"over_r²SCAN's_highest_eV": {"r²SCAN": -0.01, "HSE06": -0.04, "DD-PBE0": -0.03, "HISS": -0.06}, "imaginary_wavenumber_cm⁻¹": 53, "zero-point_change_eV": 0.0, "prefactor_THz": {"100 °C": 0.76, "250 °C": 0.77, "400 °C": 0.78}}], "rates": {"100 °C": {"prefactor_THz": 5.8, "log10_of_the_rate_per_second": {"r²SCAN": 7.0, "HSE06": 7.1, "DD-PBE0": 7.0, "HISS": 7.2, "HSE06, relaxed": 7.4}, "range_in_decades": 0.4}, "250 °C": {"prefactor_THz": 5.8, "log10_of_the_rate_per_second": {"r²SCAN": 8.4, "HSE06": 8.5, "DD-PBE0": 8.4, "HISS": 8.5, "HSE06, relaxed": 8.7}, "range_in_decades": 0.3}, "400 °C": {"prefactor_THz": 5.8, "log10_of_the_rate_per_second": {"r²SCAN": 9.2, "HSE06": 9.2, "DD-PBE0": 9.2, "HISS": 9.3, "HSE06, relaxed": 9.4}, "range_in_decades": 0.2}}, "notes": ["Its rates count the other saddle given too, while the barrier and the prefactor beside them are those of r²SCAN's highest alone. A height over it is from single points at both saddles, as the search left them, with spin tested only at a narrow gap. Relaxed HSE06 takes HSE06's."]}, {"hop": "the vacancy moves", "saddles_on_the_way": 2, "at_the_highest": "a rearrangement on the way", "film's_change": {"furthest_move": "O by 2.90 Å", "move_over_0.5_Å": "4 O", "bonds_broken": "3 In–O", "bonds_made": "3 In–O and 2 Hf–O"}, "saddle": {"its_unstable_mode_moves_most": "O", "moving_O's_metals": "In at 2.08 Å (6 O), In at 2.33 Å (6 O), In at 2.40 Å (6 O), In at 2.60 Å (6 O)", "atoms_within_3.5_Å_of_the_moving_O_xyz": "O 0.00 0.00 0.00; In -0.67 1.69 -1.01; In 2.09 -0.30 -1.00; In 0.47 -1.88 1.42; O 1.15 -2.16 -0.55; In -0.83 -2.07 -1.34; In 0.48 1.32 2.28; O 1.42 1.67 -1.67; O -2.35 -1.48 0.29; O 1.66 -0.47 2.40; O 0.86 2.78 0.84; O -1.75 1.32 2.34; O -2.79 1.52 -0.56; O 3.10 0.75 0.54; O -0.90 -1.51 2.92", "imaginary_wavenumber_cm⁻¹": 142}, "end": {"metals_about_the_emptied_site": "In3"}, "end_over_the_start_eV": {"r²SCAN": -0.23, "HSE06": -0.45, "DD-PBE0": -0.44, "HISS": -0.7, "HSE06, relaxed": -0.45}, "barrier_eV": {"r²SCAN": 0.4, "HSE06": 0.4, "DD-PBE0": 0.4, "HISS": 0.43, "HSE06, relaxed": 0.4}, "barrier's_range_across_methods": {"eV": 0.04, "percent_of_their_mean": 9}, "zero-point_change_eV": -0.02, "other_saddles_that_slow_it": [{"over_r²SCAN's_highest_eV": {"r²SCAN": -0.01, "HSE06": -0.11, "DD-PBE0": -0.11, "HISS": -0.24}, "imaginary_wavenumber_cm⁻¹": 133, "zero-point_change_eV": 0.02, "prefactor_THz": {"100 °C": 0.84, "250 °C": 0.9, "400 °C": 0.93}}], "rates": {"100 °C": {"prefactor_THz": 3.1, "log10_of_the_rate_per_second": {"r²SCAN": 6.5, "HSE06": 7.0, "DD-PBE0": 7.0, "HISS": 6.6, "HSE06, relaxed": 7.1}, "range_in_decades": 0.5}, "250 °C": {"prefactor_THz": 2.8, "log10_of_the_rate_per_second": {"r²SCAN": 8.0, "HSE06": 8.5, "DD-PBE0": 8.5, "HISS": 8.3, "HSE06, relaxed": 8.5}, "range_in_decades": 0.5}, "400 °C": {"prefactor_THz": 2.7, "log10_of_the_rate_per_second": {"r²SCAN": 8.9, "HSE06": 9.3, "DD-PBE0": 9.3, "HISS": 9.2, "HSE06, relaxed": 9.3}, "range_in_decades": 0.4}}, "notes": ["Its rates count the other saddle given too, while the barrier and the prefactor beside them are those of r²SCAN's highest alone. A height over it is from single points at both saddles, as the search left them, with spin tested only at a narrow gap. Relaxed HSE06 takes HSE06's."]}, {"hop": "the vacancy moves", "saddles_on_the_way": 1, "film's_change": {"furthest_move": "O by 2.44 Å", "move_over_0.5_Å": "4 O", "bonds_broken": "2 In–O", "bonds_made": "3 In–O and 1 Hf–O"}, "saddle": {"its_unstable_mode_moves_most": "O", "moving_O's_metals": "Hf at 1.94 Å (5 O), In at 2.03 Å (4 O), In at 2.42 Å (7 O)", "atoms_within_3.5_Å_of_the_moving_O_xyz": "O 0.00 0.00 0.00; Hf -1.05 1.31 -0.98; In 1.89 -0.66 0.33; In -1.58 -1.83 0.07; O -0.18 -2.04 1.63; O -2.43 0.01 -1.29; O 2.63 1.33 0.35; O -2.29 1.75 0.76; In -0.11 -0.50 3.06; O 2.02 -0.41 2.38; O -0.34 1.35 -2.85; O 2.55 -1.65 -1.31; In 1.41 2.44 1.73; O -0.18 1.64 2.93", "imaginary_wavenumber_cm⁻¹": 110}, "end": {"metals_about_the_emptied_site": "In3Hf"}, "end_over_the_start_eV": {"r²SCAN": 0.38, "HSE06": 0.42, "DD-PBE0": 0.42, "HISS": 0.5, "HSE06, relaxed": 0.42}, "barrier_eV": {"r²SCAN": 1.18, "HSE06": 1.24, "DD-PBE0": 1.24, "HISS": 1.34, "HSE06, relaxed": 1.24}, "barrier's_range_across_methods": {"eV": 0.16, "percent_of_their_mean": 13}, "zero-point_change_eV": -0.03, "rates": {"100 °C": {"prefactor_THz": 23.0, "log10_of_the_rate_per_second": {"r²SCAN": -2.6, "HSE06": -3.4, "DD-PBE0": -3.4, "HISS": -4.8, "HSE06, relaxed": -3.4}, "range_in_decades": 2.2}, "250 °C": {"prefactor_THz": 22.0, "log10_of_the_rate_per_second": {"r²SCAN": 2.0, "HSE06": 1.4, "DD-PBE0": 1.4, "HISS": 0.4, "HSE06, relaxed": 1.4}, "range_in_decades": 1.6}, "400 °C": {"prefactor_THz": 22.0, "log10_of_the_rate_per_second": {"r²SCAN": 4.5, "HSE06": 4.0, "DD-PBE0": 4.0, "HISS": 3.3, "HSE06, relaxed": 4.0}, "range_in_decades": 1.2}}}]}, {"charge": "0", "start": {"vacant_O_site_in_the_perfect_film": {"its_metals_(and_how_many_O_each_has)": "In at 2.11 Å (6 O), Hf at 2.13 Å (7 O), In at 2.16 Å (6 O)", "Bader_charge_e": -1.34, "electron's_potential_energy_over_the_mean_at_O_eV": 0.01}, "trapped_electrons": {"of_the_highest_filled_level": "In with 4 O has 22% (and gains 0.69 e), In with 5 O has 15% (and gains 0.50 e)", "closest_of_those_metals": "In–In at 3.17 Å, against 3.89 in the perfect film"}}, "search": "14 relaxations at neighbouring places, 11 NEBs and 14 saddles", "ionising": "It can give electrons to the conduction band. In r²SCAN the lowest such way found has its top 0.31 eV over the start. That is only an upper bound, and has no rate, since the band lies well over its true edge at this k-point. That way is lower than any hop that was found at this charge, so in r²SCAN it would probably ionise first.", "hops": [{"hop": "the vacancy moves", "saddles_on_the_way": 1, "film's_change": {"furthest_move": "O by 3.63 Å", "move_over_0.5_Å": "1 O and 1 In", "bonds_broken": "4 In–O", "bonds_made": "3 In–O and 1 Hf–O"}, "saddle": {"its_unstable_mode_moves_most": "O", "moving_O's_metals": "In at 2.08 Å (5 O), In at 2.14 Å (6 O), In at 2.63 Å (6 O)", "atoms_within_3.5_Å_of_the_moving_O_xyz": "O 0.00 0.00 0.00; In 1.06 -0.72 -1.63; In -1.18 -1.04 1.45; In 0.66 2.53 -0.25; O 1.49 1.44 -1.78; O 0.55 -0.92 2.76; O -1.46 2.57 -0.07; O -2.79 -1.18 0.14; O -2.38 0.72 1.82; In 1.53 0.90 2.62; O -0.05 -2.94 1.19; In -3.00 1.14 -0.23; In 1.92 -2.18 1.43; O 0.71 2.73 1.85; In 3.40 0.34 -0.10", "imaginary_wavenumber_cm⁻¹": 111}, "end": {"trapped_electrons": {"of_the_highest_filled_level": "In with 4 O has 18% (and gains 0.61 e), In with 5 O has 12% (and gains 0.35 e), In with 5 O has 6% (and gains 0.20 e)", "closest_of_those_metals": "In–In at 3.12 Å, against 3.11 in the perfect film"}, "metals_about_the_emptied_site": "In4"}, "end_over_the_start_eV": {"r²SCAN": -0.36, "HSE06": -0.41, "DD-PBE0": -0.41, "HISS": -0.45, "HSE06, relaxed": -0.43}, "barrier_eV": {"r²SCAN": 2.02, "HSE06": 2.05, "DD-PBE0": 2.09, "HISS": 2.3, "HSE06, relaxed": 2.02}, "barrier's_range_across_methods": {"eV": 0.28, "percent_of_their_mean": 13}, "zero-point_change_eV": -0.02, "rates": {"100 °C": {"prefactor_THz": 54.0, "log10_of_the_rate_per_second": {"HSE06": -14.0, "DD-PBE0": -14.4, "HISS": -17.3, "HSE06, relaxed": -13.5}, "range_in_decades": 3.8}, "250 °C": {"prefactor_THz": 57.0, "log10_of_the_rate_per_second": {"HSE06": -6.0, "DD-PBE0": -6.3, "HISS": -8.4, "HSE06, relaxed": -5.7}, "range_in_decades": 2.7}, "400 °C": {"prefactor_THz": 58.0, "log10_of_the_rate_per_second": {"HSE06": -1.6, "DD-PBE0": -1.9, "HISS": -3.4, "HSE06, relaxed": -1.4}, "range_in_decades": 2.1}}, "notes": ["At the saddle, in r²SCAN, the highest filled level lies over the conduction edge or within 0.3 eV of it, so in a larger cell the band may take its electrons."]}], "notes": ["The search went on past any minimum in which its electrons stayed on the same two metals, or in the same lone pair of a Sn, Sb or Ge, and counted that as its own site."]}], "note_on_the_runs": "A run of rough relaxations has up to four, with the time of all and the steps of the longest.", "run_times": ["rough r²SCAN relaxations of a search, in our DFT code, 8 runs (154 atoms): 424 to 1,035 s each on 4 vCPUs (AMD EPYC, Intel Xeon).", "rough r²SCAN bands, with their saddles and descents, in our DFT code, 31 runs (154 atoms): 222 to 7,693 s each on 4 vCPUs (AMD EPYC, Intel Xeon).", "r²SCAN saddle search and single point, in our DFT code, 5 runs (154 atoms): 304 to 913 s each on 8 vCPUs (AMD EPYC, Intel Xeon).", "single points in HSE06, DD-PBE0, HISS, with the search for lower states, in our DFT code, 8 runs (154 atoms): 42 to 117 s each on one H100.", "HSE06 saddle search and single point, in our DFT code, 4 runs (154 atoms): 33 to 56 s each on one H100.", "r²SCAN relaxation and single point, in our DFT code, 4 runs (154 atoms): 242 to 822 s each on 8 vCPUs (AMD EPYC, Intel Xeon).", "HSE06 relaxation and single point, in our DFT code, 4 runs (154 atoms): 23 to 36 s each on one H100.", "the whole cell's rough r²SCAN force constants, by finite differences, in our DFT code, 8 runs (154 atoms): 153 to 241 s each on one H100.", "single points in r²SCAN, HSE06, DD-PBE0, HISS, with the search for lower states, in our DFT code, 4 runs (154 atoms): 45 to 65 s each on one H100."]}